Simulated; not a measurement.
{"formula": "Ba3Sn", "space_group": "P6_3/m", "property": "Bader charges", "method": {"name": "r²SCAN, with Bader's analysis of the density", "program": "our DFT code", "known_error": "In our tests on over 100 crystals, our DFT code's and VASP's mean charges of an element differed by 0.01 e in the median, and by about 0.3 e at most, in perchlorates, where our DFT code's match a calculation with all the electrons."}, "notes": ["A Bader charge is not an oxidation state: in a salt it's usually smaller, and in an alloy it also counts how the atoms share the space.", "Our own script averages the atoms' charges, and gives any maximum of the density on a bond between two like atoms of a non-metal or metalloid to those atoms.", "Electrons between the atoms, as in an electride, count as an atom's unless the density has a maximum there.", "The values leave out spin–orbit coupling."], "caution": "The crystal's structure or ground state is in some doubt; see the notes after the results.", "structure": {"cell": {"a": 8.345, "c": 6.105}, "sites": [["Ba", "6h", 0.3609, 0.1059, 0.25], ["Sn", "2c", "1/3", "2/3", 0.25]], "relaxed_in": "r²SCAN", "starting_structure": "a guess, made by putting other elements into another crystal's structure, and relaxing or resizing it with learned potentials"}, "values": {"mean_charges_e": {"Ba": 0.82, "Sn": -2.25}, "mean_basin_volumes_Å3": {"Ba": 39.0, "Sn": 62.3}, "electrons_outside_the_atoms_per_formula_unit": 0.22}, "ground_state": {"method": "r²SCAN", "program": "our DFT code", "energy_above_hull_meV_per_atom": 60, "magnetic_order": "none"}, "notes_on_the_results": {"notes": ["The density has maxima away from the nuclei, whose 0.22 electrons per formula unit belong to no atom.", "The basins leave out 3% of the cell, where the density is under 0.001 electrons per bohr³ or belongs to no atom.", "The remaining notes are on the crystal's structure and ground state.", "Learned potentials relaxed some other structures of this formula and put them higher, and DFT didn't calculate them, so one may still be lower."]}, "run_times": {"this_property": ["Our DFT code, r²SCAN single point with Bader charges (8 atoms, 288 k-points): 24 s on 4 vCPUs (AMD EPYC)."]}}